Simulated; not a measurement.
{"formula": "Ca6Ag3Si5", "space_group": "Cm", "property": "plasma frequency and Fermi velocity", "method": {"name": "r²SCAN", "program": "The DFT code and BoltzTraP2 26.3.1", "known_error": "In our tests on 28 metals, its plasma frequencies missed the measured ones by 13% in the median and were mostly too high, most of all in the magnets Fe and FeSn, at 1.7 and 2.6 times the measured."}, "notes": ["BoltzTraP2 interpolated the bands from 507 irreducible k-points. The sums over the Fermi surface are at 300 K, without spin–orbit coupling. The plasma frequency is Drude's, unscreened. All electrons are taken to have one mean free path λ, which isn't calculated. Correlations that make electrons heavier are left out."], "values": {"plasma_frequency_eV": 2.14, "rms_fermi_velocity_1e5_m_per_s": 3.14, "resistivity_times_mean_free_path_1e-16_ohm_m2": 40.0, "lowest_plasma_frequency_eV": 0.75, "highest_plasma_frequency_eV": 3.1, "resistivity_times_mean_free_path_along_best_axis_1e-16_ohm_m2": 20.3, "resistivity_times_mean_free_path_along_worst_axis_1e-16_ohm_m2": 202}, "structure": {"cell": {"a": 10.781, "b": 4.512, "c": 14.146, "beta": 110.39}, "sites": [["Ca", "2a", 0, 0, 0], ["Ca", "2a", 0.0672, 0, 0.5429], ["Ca", "2a", 0.1394, 0, 0.3016], ["Ca", "2a", 0.209, 0, 0.8484], ["Ca", "2a", 0.3464, 0, 0.1495], ["Ca", "2a", 0.8632, 0, 0.6995], ["Ag", "2a", 0.3718, 0, 0.5327], ["Ag", "2a", 0.7165, 0, 0.4635], ["Ag", "2a", 0.8524, 0, 0.3117], ["Si", "2a", 0.4641, 0, 0.3799], ["Si", "2a", 0.5071, 0, 0.8506], ["Si", "2a", 0.5708, 0, 0.7028], ["Si", "2a", 0.6372, 0, 0.1469], ["Si", "2a", 0.704, 0, 0.9998]], "relaxed_in": "r²SCAN", "starting_structure": "a guess, made by putting other elements into another crystal's structure, and relaxing or resizing it with learned potentials"}, "ground_state": {"method": "r²SCAN", "program": "dft", "energy_above_hull_meV_per_atom": 3, "magnetic_order": "none"}, "notes_on_the_results": {"notes": ["The plasma frequency is 3.10 eV along b, 1.90 at 2° from a and 0.75 at 2° from the normal to the ab plane, with a root mean square of 2.14. On their own k-mesh, these sums have 0.41 states per eV and atom at the Fermi level.", "The resistivity times λ is 20.3 × 10⁻¹⁶ Ω m² along b, 48.5 at 3° from a and 202 at 3° from the normal to the ab plane, with a harmonic mean of 40.0."]}, "run_times": {"this_property": ["r²SCAN single point with band energies, 5 runs (14 atoms, 144 k-points): from 25 s (bands at 69 k-points) to 69 s (bands at 507 k-points) on 16 vCPUs (AMD EPYC), summing to 3.7 min.", "BoltzTraP2, band interpolation and Boltzmann transport, 3 runs (14 atoms, 4 bands): from 3 s (69 irreducible k-points) to 3 s (507 irreducible k-points) on 4 vCPUs (AMD EPYC), summing to 9 s.", "Together these used 60 vCPU-minutes."]}}